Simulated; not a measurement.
{"material": "Pm-3m Pd₃Sn(100) on I4₁/amd ScPO₄(110)", "family": "metals on semiconductors and insulators", "design": {"substrate": "ScPO4", "film": "Pd3Sn", "fit": 1}, "method": "One abrupt interface between two stoichiometric slabs in vacuum, at 0 K, with the film strained to the substrate. Indices are on the axes of each space group's standard setting. Each crystal was relaxed beforehand in r²SCAN+rVV10 in VASP. The learned potential PET-MAD ranked its faces and endings, and with D3 chose the arrangement, and but for magnetic metals and some other magnets set the film's thinning and inner displacements and each slab's far face, which DFT holds as they are. r²SCAN+rVV10 in our DFT code (PAW, 480 eV, dipole correction) relaxed up to 6 Å on each side of the interface, and the same atoms of each slab alone, for up to three pairs of endings. The values are those of the pair with the highest work of separation less the cost of its two cuts, which is the potential's less what the bare slabs gain in DFT. Band edges are those of the unstrained bulk crystals in HSE06, plus any spin–orbit shift from r²SCAN in VASP, lined up by the atoms' potentials in each slab's middle, and followed to the interface along any field there.", "check_against_measurements": {"summary": "The barriers were compared with published measurements on 249 pairs, whatever face was measured and with a pair's two barriers related by its measured gap, and were 0.45 eV off for electrons and 0.53 for holes (root mean square), with the largest misses on wide gaps. Their differences between two substrates under one metal beat predicting none, though for electrons only narrowly without the gaps of over 5 eV, but those between two metals on one substrate didn't: they were 0.44 eV off against 0.38, though 70% of those measured at 0.2 eV or more had the right sign. The works were compared with those of 62 pairs, mostly from liquid drops on ceramics or glass and then raised by 28% (the median by which the solid metals' calculated surface energies exceed their liquids' measured surface tensions), and were 0.76 J/m² too high on average, most of all on nitrides, SiC and diamond, and their differences were worse than predicting none (1.04 against 0.54 J/m²). The dipole is unchecked. Where two metals' barriers were calculated to differ by 0.65 eV or more, the measured difference was typically a third of that, so a ranking of metals is the calculation's, and may not hold in real contacts. The 25 electron barriers that were calculated at 0.6 eV or less, with 1.5 eV or more for holes, were 0.5 eV too low on average. About a fifth of the library was added after this comparison: most of its magnets, ordered alloys and semimetals, every crystal of over 24 atoms, and those with Pr, Nd or a noble gas. Eleven electron barriers with those metals, seven of them Cr's, were then 0.77 eV off, or 0.43 without Cr on BN, which was 2.2 eV too low. Three more were stopped unfinished.", "properties": {"electron barrier": {"bar": "missed, with an error in a change of substrate of 0.63 eV, against a bar of 0.40 and 1.31 for predicting no change", "least_change_taken_as_resolved": "0.65 eV"}, "hole barrier": {"bar": "missed, with an error in a change of substrate of 0.80 eV, against a bar of 0.40 and 1.71 for predicting no change", "least_change_taken_as_resolved": "0.8 eV"}}, "failed": {"a barrier's change between two metals on one substrate": "an error of 0.44 eV, against a bar of 0.40 and 0.38 for predicting no change", "work of separation": "an error in a change of 1.04 J/m², against a bar of 0.45 and 0.54 for predicting no change"}}, "known_limit": "Against measurements of liquid metals on crystals with a gap, this method's works of separation did worse than predicting no change. They are those of ideal, clean faces, and can be many times the measured ones, above all on diamond, SiC and nitrides.", "warnings": ["Nothing tests how far the two crystals would react in time, or whether this interface could be grown. Other faces, endings or oxygen contents can give very different values."], "substrate": {"formula": "ScPO4", "space_group": "I4_1/amd", "lattice_lengths_A": [6.562, 6.562, 5.797], "face": "(110)", "cells_in_the_ending": 1, "outer_planes_before_relaxing": "O₂, ScP at 0.8 Å, O₂ at 1.7 Å, O₂ at 2.3 Å", "on_the_relaxed_bare_face": "each element's outermost atom lies at a depth of 0.0 Å for O, 0.8 Å for P and 1.0 Å for Sc", "hse06_gap_eV": 6.71, "r2scan_rvv10_gap_without_spin_orbit_coupling_eV": 5.22, "spin_orbit_coupling_included": false, "bare_ionisation_energy_eV": 9.31, "bare_electron_affinity_eV": 2.6}, "film": {"formula": "Pd3Sn", "space_group": "Pm-3m", "lattice_lengths_A": [3.993, 3.993, 3.993], "face": "(100)", "cells_in_the_ending": 1, "outer_planes_before_relaxing": "Pd₂, PdSn at 2.0 Å", "on_the_relaxed_bare_face": "each element's outermost atom lies at a depth of 0.0 Å for Pd and 1.8 Å for Sn", "note": "The lattice lengths are the unstrained crystal's, and the bare levels the strained film's.", "bare_work_function_eV": 5.01}, "fit": "5 cells of Pd₃Sn(100) on 3 of ScPO₄(110), with [011] along [001], in 80.7 Å² and 204 atoms; the film is strained by +2.7% and −1.4% in the plane and −0.7% along its normal", "values": {"electron_barrier_eV": 2.22, "hole_barrier_eV": 4.49, "work_of_separation_J_per_m2": 0.73, "shortest_distance_across_A": 2.21, "interface_dipole_eV": 0.19}, "standard_errors": {}, "definitions": {"electron_barrier_eV": "The substrate's conduction edge less the Fermi level.", "hole_barrier_eV": "The Fermi level less the substrate's valence edge.", "work_of_separation_J_per_m2": "The energy to part the interface into two relaxed slabs, with the film still strained.", "shortest_distance_across_A": "The shortest distance between an atom of the substrate and one of the film.", "interface_dipole_eV": "How far joining raises the film's levels against the substrate's, from where a common vacuum level puts them."}, "search": ["the learned potential PET-MAD, with D3's dispersion, relaxed 32 placings of 2 pairs of endings, and has a work of separation of 0.92 J/m² for this one", "ScPO₄ ends, before relaxing and in one cell of its face, in O₂, ScP at 0.8 Å, O₂ at 1.7 Å, O₂ at 2.3 Å", "Pd₃Sn ends, before relaxing and in one cell of its face, in Pd₂, PdSn at 2.0 Å"], "other_endings": ["in the same DFT with Pd₃Sn ending in PdSn, Pd₂ at 2.0 Å, which ranks 0.28 J/m² behind: electron barrier 1.48 eV, hole barrier 5.23 eV, dipole +0.06 eV and work of separation 0.43 J/m², with a bare work function of 4.13 eV for Pd₃Sn and Pd–O nearest across (its joined cell's furthest atom, of O, moved 0.25 Å)"], "bonding": "shortest distance across 2.21 Å (Pd–O, the film's atom first); contacts within 1.17 times their covalent radii and 0.7 Å of both atoms' shortest: Pd–O 5.0 per nm² at 2.21–2.24 Å, Pd–Sc 2.5 per nm² at 3.50–3.56 Å", "structure": {"cell_A": [[3.071, 4.917, 0.0], [-13.342, 4.917, 0.0], [0.0, 0.0, 43.2]], "symbols": "O O Sc P O O O O Sc P O O O O Sc P O O O O Sc P O O O O Sc P O O O O Sc P O O O O Sc P O O O O Sc P O O O O Sc P O O O O Sc P O O O O Sc P O O O O Sc P O O O O Sc P O O O O Sc P O O O O Sc P O O O O Sc P O O O O Sc P O O O O Sc P O O O O Sc P O O O O Sc P O O O O Sc P O O O O Sc P O O O O Sc P O O O O Sc P O O Pd Sn Pd Pd Pd Sn Pd Pd Pd Sn Pd Pd Pd Sn Pd Pd Pd Sn Pd Pd Pd Sn Pd Pd Pd Sn Pd Pd Pd Sn Pd Pd Pd Sn Pd Pd Pd Sn Pd Pd Pd Sn Pd Pd Pd Sn Pd Pd Pd Sn Pd Pd Pd Sn Pd Pd Pd Sn Pd Pd", "substrate_atoms": 144, "positions_from_the_learned_potential_A": [[-3.62, 6.06, 6.68], [-9.04, 8.69, 6.67], [-5.14, 4.91, 7.69], [-9.07, 7.37, 7.46], [-4.88, 7.1, 8.35], [-7.8, 7.65, 8.36], [-6.63, 5.27, 9.08], [-9.12, 4.57, 9.09], [-6.34, 7.38, 9.87], [-7.87, 4.92, 9.92], [-8.05, 6.19, 10.75], [-7.69, 3.64, 10.75], [-7.35, 8.56, 11.38], [-5.32, 6.19, 11.38], [-9.07, 7.38, 12.22], [-5.14, 4.92, 12.22], [-11.83, 4.54, 13.06], [-3.91, 5.3, 13.06], [-5.11, 7.76, 13.7], [-7.56, 7.0, 13.7], [-7.87, 4.92, 14.54], [-6.34, 7.38, 14.54], [-9.6, 3.73, 15.38], [-6.14, 6.11, 15.38], [-3.4, 6.11, 16.02], [-9.27, 8.64, 16.02], [-5.14, 4.92, 16.86], [-9.07, 7.38, 16.86], [-4.83, 7.0, 17.7], [-7.84, 7.76, 17.7], [-6.64, 5.3, 18.34], [-9.1, 4.54, 18.34], [-6.34, 7.38, 19.18], [-7.87, 4.92, 19.18], [-8.06, 6.18, 20.04], [-7.68, 3.66, 20.05], [-7.35, 8.56, 20.68], [-5.33, 6.19, 20.71], [-9.07, 7.37, 21.48], [-5.14, 4.92, 21.53], [-11.84, 4.54, 22.36], [-3.91, 5.29, 22.38], [-5.07, 7.7, 23.08], [-7.6, 7.01, 23.02], [-7.89, 4.9, 23.76], [-6.36, 7.37, 23.88], [-9.6, 3.79, 24.63], [-6.27, 6.08, 24.72], [-9.09, 6.06, 6.68], [-1.17, 3.77, 6.67], [-10.61, 4.91, 7.69], [-1.2, 2.46, 7.46], [-10.35, 7.1, 8.35], [0.07, 2.74, 8.36], [-12.1, 5.27, 9.08], [1.83, 4.57, 9.09], [1.54, 2.46, 9.87], [-0.0, 0.0, 9.92], [-0.18, 1.27, 10.75], [-10.09, 8.56, 10.75], [0.52, 3.65, 11.38], [-10.79, 6.19, 11.38], [-1.2, 2.46, 12.22], [-10.61, 4.92, 12.22], [-0.89, 4.54, 13.06], [-9.38, 5.3, 13.06], [-10.58, 7.76, 13.7], [0.31, 2.08, 13.7], [0.0, 0.0, 14.54], [1.54, 2.46, 14.54], [1.34, 3.73, 15.38], [-11.61, 6.11, 15.38], [-8.87, 6.11, 16.02], [-1.4, 3.73, 16.02], [-10.61, 4.92, 16.86], [-1.2, 2.46, 16.86], [-10.3, 7.0, 17.7], [0.03, 2.84, 17.7], [-12.12, 5.3, 18.34], [1.85, 4.54, 18.34], [1.54, 2.46, 19.18], [0.0, 0.0, 19.18], [-0.19, 1.26, 20.04], [-10.08, 8.57, 20.04], [0.53, 3.65, 20.69], [-10.8, 6.19, 20.69], [-1.2, 2.46, 21.48], [-10.61, 4.91, 21.51], [-0.9, 4.55, 22.35], [-9.37, 5.28, 22.35], [-10.54, 7.71, 23.04], [0.27, 2.13, 23.05], [-13.34, 4.92, 23.73], [1.54, 2.46, 23.88], [1.45, 3.77, 24.69], [-11.71, 6.06, 24.68], [-1.22, 1.14, 6.68], [-6.64, 3.77, 6.67], [0.33, 4.91, 7.69], [-3.6, 7.37, 7.46], [-2.48, 2.19, 8.35], [-5.4, 2.74, 8.36], [-1.16, 5.27, 9.08], [-3.65, 4.57, 9.09], [-3.94, 2.46, 9.87], [-2.4, 4.92, 9.92], [-2.58, 6.19, 10.75], [-2.22, 3.64, 10.75], [-4.95, 3.65, 11.38], [-2.92, 1.27, 11.38], [-6.67, 2.46, 12.22], [0.34, 4.92, 12.22], [-6.36, 4.54, 13.06], [1.56, 5.3, 13.06], [-2.71, 2.84, 13.7], [-5.16, 2.08, 13.7], [-2.4, 4.92, 14.54], [-3.94, 2.46, 14.54], [-4.13, 3.73, 15.38], [-0.67, 6.11, 15.38], [-1.0, 1.19, 16.02], [-6.87, 3.73, 16.02], [0.34, 4.92, 16.86], [-6.67, 2.46, 16.86], [-2.43, 2.08, 17.7], [-5.44, 2.84, 17.7], [-1.17, 5.3, 18.34], [-3.63, 4.54, 18.34], [-3.94, 2.46, 19.18], [-2.4, 4.92, 19.18], [-2.59, 6.18, 20.05], [-2.21, 3.65, 20.04], [-4.94, 3.64, 20.71], [-2.92, 1.27, 20.68], [-3.6, 7.37, 21.5], [0.34, 4.92, 21.51], [-6.37, 4.54, 22.38], [1.57, 5.29, 22.36], [-2.67, 2.82, 23.02], [-5.21, 2.13, 23.08], [-2.38, 4.93, 23.76], [-3.91, 2.46, 23.88], [-4.0, 3.75, 24.73], [-0.67, 6.04, 24.63], [-3.16, 5.46, 36.53], [-4.7, 2.99, 36.5], [-2.75, 3.49, 34.59], [-5.11, 4.96, 34.59], [-3.17, 5.45, 32.62], [-4.7, 2.99, 32.58], [-2.77, 3.47, 30.64], [-5.12, 4.96, 30.62], [-3.14, 5.46, 28.71], [-4.71, 3.0, 28.6], [-2.72, 3.46, 26.78], [-5.11, 4.97, 26.77], [-7.89, 8.41, 36.53], [-9.42, 5.94, 36.5], [-7.47, 6.44, 34.59], [-9.83, 7.91, 34.59], [-7.89, 8.4, 32.62], [-9.43, 5.94, 32.58], [-7.47, 6.45, 30.64], [-9.83, 7.91, 30.65], [-7.86, 8.45, 28.71], [-9.41, 5.97, 28.63], [-7.52, 6.47, 26.78], [-9.84, 7.97, 26.8], [-7.06, 4.47, 36.53], [-5.52, 6.93, 36.5], [-6.65, 2.51, 34.59], [-9.01, 3.98, 34.59], [-7.07, 4.47, 32.62], [-5.53, 6.93, 32.58], [-6.65, 2.51, 30.65], [-9.01, 3.99, 30.66], [-7.09, 4.46, 28.7], [-5.52, 6.93, 28.6], [-6.65, 2.51, 26.75], [-8.93, 4.02, 26.74], [-2.34, 1.52, 36.53], [-0.8, 3.98, 36.5], [1.15, 4.47, 34.59], [-1.22, 5.94, 34.59], [-2.34, 1.52, 32.62], [-0.81, 3.98, 32.58], [1.14, 4.47, 30.66], [-1.22, 5.94, 30.66], [-2.37, 1.48, 28.71], [-0.83, 3.95, 28.62], [1.11, 4.5, 26.79], [-1.31, 5.9, 26.76], [1.56, 2.51, 36.53], [0.02, 0.04, 36.5], [-11.37, 5.46, 34.59], [-0.39, 2.01, 34.59], [1.55, 2.5, 32.62], [0.02, 0.04, 32.58], [-11.38, 5.46, 30.66], [-0.4, 2.02, 30.65], [1.55, 2.51, 28.72], [0.02, 0.05, 28.65], [-11.34, 5.43, 26.8], [-0.39, 1.96, 26.8]], "relaxed_positions_A": [[-3.62, 6.06, 6.68], [-9.04, 8.69, 6.67], [-5.14, 4.91, 7.69], [-9.07, 7.37, 7.46], [-4.88, 7.1, 8.35], [-7.8, 7.65, 8.36], [-6.63, 5.27, 9.08], [-9.12, 4.57, 9.09], [-6.34, 7.38, 9.87], [-7.87, 4.92, 9.92], [-8.05, 6.19, 10.75], [-7.69, 3.64, 10.75], [-7.35, 8.56, 11.38], [-5.32, 6.19, 11.38], [-9.07, 7.38, 12.22], [-5.14, 4.92, 12.22], [-11.83, 4.54, 13.06], [-3.91, 5.3, 13.06], [-5.11, 7.76, 13.7], [-7.56, 7.0, 13.7], [-7.87, 4.92, 14.54], [-6.34, 7.38, 14.54], [-9.6, 3.73, 15.38], [-6.14, 6.11, 15.38], [-3.4, 6.11, 16.02], [-9.27, 8.64, 16.02], [-5.14, 4.92, 16.86], [-9.07, 7.38, 16.86], [-4.83, 7.0, 17.7], [-7.84, 7.76, 17.7], [-6.64, 5.3, 18.34], [-9.1, 4.54, 18.34], [-6.34, 7.38, 19.18], [-7.87, 4.92, 19.18], [-8.07, 6.19, 20.02], [-7.68, 3.65, 20.02], [-7.35, 8.56, 20.66], [-5.33, 6.19, 20.67], [-9.07, 7.37, 21.5], [-5.14, 4.92, 21.51], [-11.85, 4.54, 22.34], [-3.9, 5.3, 22.35], [-5.07, 7.72, 23.03], [-7.6, 7.01, 22.98], [-7.88, 4.91, 23.8], [-6.35, 7.37, 23.84], [-9.6, 3.79, 24.59], [-6.24, 6.08, 24.66], [-9.09, 6.06, 6.68], [-1.17, 3.77, 6.67], [-10.61, 4.91, 7.69], [-1.2, 2.46, 7.46], [-10.35, 7.1, 8.35], [0.07, 2.74, 8.36], [-12.1, 5.27, 9.08], [1.83, 4.57, 9.09], [1.54, 2.46, 9.87], [-0.0, 0.0, 9.92], [-0.18, 1.27, 10.75], [-10.09, 8.56, 10.75], [0.52, 3.65, 11.38], [-10.79, 6.19, 11.38], [-1.2, 2.46, 12.22], [-10.61, 4.92, 12.22], [-0.89, 4.54, 13.06], [-9.38, 5.3, 13.06], [-10.58, 7.76, 13.7], [0.31, 2.08, 13.7], [0.0, 0.0, 14.54], [1.54, 2.46, 14.54], [1.34, 3.73, 15.38], [-11.61, 6.11, 15.38], [-8.87, 6.11, 16.02], [-1.4, 3.73, 16.02], [-10.61, 4.92, 16.86], [-1.2, 2.46, 16.86], [-10.3, 7.0, 17.7], [0.03, 2.84, 17.7], [-12.12, 5.3, 18.34], [1.85, 4.54, 18.34], [1.54, 2.46, 19.18], [0.0, 0.0, 19.18], [-0.19, 1.27, 20.02], [-10.08, 8.56, 20.02], [0.54, 3.64, 20.67], [-10.81, 6.19, 20.67], [-1.2, 2.47, 21.5], [-10.61, 4.92, 21.5], [-0.9, 4.54, 22.33], [-9.37, 5.29, 22.33], [-10.54, 7.72, 23.03], [0.27, 2.12, 23.02], [-13.34, 4.92, 23.79], [1.53, 2.46, 23.86], [1.42, 3.77, 24.65], [-11.7, 6.07, 24.65], [-1.22, 1.14, 6.68], [-6.64, 3.77, 6.67], [0.33, 4.91, 7.69], [-3.6, 7.37, 7.46], [-2.48, 2.19, 8.35], [-5.4, 2.74, 8.36], [-1.16, 5.27, 9.08], [-3.65, 4.57, 9.09], [-3.94, 2.46, 9.87], [-2.4, 4.92, 9.92], [-2.58, 6.19, 10.75], [-2.22, 3.64, 10.75], [-4.95, 3.65, 11.38], [-2.92, 1.27, 11.38], [-6.67, 2.46, 12.22], [0.34, 4.92, 12.22], [-6.36, 4.54, 13.06], [1.56, 5.3, 13.06], [-2.71, 2.84, 13.7], [-5.16, 2.08, 13.7], [-2.4, 4.92, 14.54], [-3.94, 2.46, 14.54], [-4.13, 3.73, 15.38], [-0.67, 6.11, 15.38], [-1.0, 1.19, 16.02], [-6.87, 3.73, 16.02], [0.34, 4.92, 16.86], [-6.67, 2.46, 16.86], [-2.43, 2.08, 17.7], [-5.44, 2.84, 17.7], [-1.17, 5.3, 18.34], [-3.63, 4.54, 18.34], [-3.94, 2.46, 19.18], [-2.4, 4.92, 19.18], [-2.59, 6.19, 20.02], [-2.21, 3.64, 20.02], [-4.94, 3.65, 20.67], [-2.92, 1.27, 20.66], [-3.6, 7.38, 21.51], [0.34, 4.92, 21.5], [-6.37, 4.53, 22.35], [1.58, 5.3, 22.34], [-2.67, 2.83, 22.98], [-5.2, 2.12, 23.02], [-2.39, 4.93, 23.8], [-3.92, 2.46, 23.83], [-4.03, 3.75, 24.66], [-0.67, 6.05, 24.58], [-3.16, 5.45, 36.49], [-4.7, 2.99, 36.46], [-2.75, 3.49, 34.55], [-5.11, 4.96, 34.55], [-3.17, 5.45, 32.57], [-4.7, 2.99, 32.54], [-2.77, 3.46, 30.59], [-5.12, 4.96, 30.59], [-3.16, 5.47, 28.68], [-4.72, 3.0, 28.54], [-2.71, 3.46, 26.73], [-5.12, 4.96, 26.73], [-7.89, 8.4, 36.49], [-9.42, 5.94, 36.46], [-7.47, 6.44, 34.55], [-9.83, 7.91, 34.55], [-7.89, 8.4, 32.57], [-9.43, 5.94, 32.54], [-7.46, 6.45, 30.59], [-9.83, 7.9, 30.61], [-7.87, 8.46, 28.67], [-9.4, 5.97, 28.56], [-7.53, 6.46, 26.75], [-9.82, 7.98, 26.72], [-7.06, 4.47, 36.49], [-5.52, 6.92, 36.46], [-6.64, 2.5, 34.55], [-9.01, 3.97, 34.55], [-7.07, 4.47, 32.57], [-5.53, 6.93, 32.54], [-6.65, 2.5, 30.63], [-9.01, 3.99, 30.62], [-7.09, 4.44, 28.67], [-5.52, 6.92, 28.54], [-6.65, 2.5, 26.69], [-8.91, 4.03, 26.7], [-2.34, 1.52, 36.49], [-0.8, 3.97, 36.46], [1.15, 4.47, 34.55], [-1.21, 5.94, 34.55], [-2.34, 1.52, 32.57], [-0.81, 3.98, 32.54], [1.15, 4.46, 30.62], [-1.22, 5.93, 30.61], [-2.36, 1.46, 28.67], [-0.84, 3.95, 28.56], [1.11, 4.51, 26.72], [-1.32, 5.88, 26.72], [1.56, 2.5, 36.49], [0.02, 0.04, 36.46], [-11.37, 5.45, 34.55], [-0.39, 2.01, 34.55], [1.55, 2.5, 32.57], [0.02, 0.04, 32.54], [-11.39, 5.46, 30.62], [-0.4, 2.02, 30.61], [1.56, 2.51, 28.68], [0.02, 0.04, 28.59], [-11.34, 5.41, 26.73], [-0.4, 1.95, 26.73]], "largest_force_eV_per_A": 0.034}, "run_times": ["structure search with the learned potential PET-MAD and D3 (204 atoms): 889 s on 16 vCPUs (AMD EPYC).", "r²SCAN+rVV10 potentials and edges of a bulk crystal in our DFT code (12 atoms): 5 s on 16 vCPUs (AMD EPYC).", "HSE06 band edges of a bulk crystal in our DFT code (12 atoms): 14 s on 16 vCPUs (AMD EPYC).", "r²SCAN+rVV10 relaxation of a slab in our DFT code, 5 runs (60 to 204 atoms): 45 to 3,472 s each on 16 vCPUs (AMD EPYC, Intel Xeon).", "r²SCAN+rVV10 single point of a slab in our DFT code, 5 runs (60 to 204 atoms): 38 to 633 s each on 16 vCPUs (AMD EPYC, Intel Xeon)."]}